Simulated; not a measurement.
{"series": "Ni in conducting borides, oxides and phosphides, on a non-metal's site", "what_changes": "the host", "about": "These values are gathered from the members' own records, and the series may have further members that aren't given here. A pair of members is compared in the methods that have both. The methods disagree on it if two put it in opposite orders, each by more than any stated margin, and it's otherwise too close to tell if one is within that margin. Signs are counted likewise. A percentage is null where the mean size is within the margin. Agreement between methods doesn't show that they're right.", "quantities": [{"quantity": "the solution energy from the guest's element, with the replaced atom going to its own pure element, in eV", "methods_and_checks": [{"for": ["TiB₂ (B site)", "ZrB₂ (B site)", "NbB₂ (B site)", "MoP (P site)", "HfB₂ (B site)", "TaB₂ (B site)"], "about": "Calculated in the DFT code at 0 K, at r²SCAN's structures, which began from a learned potential's search. The other methods are single points. These solution energies haven't been checked against measurements."}, {"for": ["RuO₂ (O site)"], "about": "The other methods are single points. These solution energies haven't been checked against measurements."}], "members": [{"member": "TiB₂ (B site)", "note": "Its own record lists a doubt.", "r²SCAN": 2.95, "PBEsol": 3.06, "RPBE": 2.96, "optB86b-vdW": 3.01}, {"member": "ZrB₂ (B site)", "note": "Its own record lists a doubt.", "r²SCAN": 1.93, "PBEsol": 2.05, "RPBE": 2.0, "optB86b-vdW": 2.03}, {"member": "NbB₂ (B site)", "note": "Its own record lists a doubt.", "r²SCAN": -0.1, "PBEsol": 0.03, "RPBE": 0.09, "optB86b-vdW": 0.04}, {"member": "MoP (P site)", "r²SCAN": 2.7, "PBEsol": 2.61, "RPBE": 2.34, "optB86b-vdW": 2.46}, {"member": "RuO₂ (O site)"}, {"member": "HfB₂ (B site)", "note": "Its own record lists a doubt.", "r²SCAN": 1.8, "PBEsol": 1.92, "RPBE": 1.82, "optB86b-vdW": 1.89}, {"member": "TaB₂ (B site)", "note": "Its own record lists a doubt.", "r²SCAN": -0.68, "PBEsol": -0.52, "RPBE": -0.5, "optB86b-vdW": -0.51}]}]}